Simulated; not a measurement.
{"property": "energy of slip along a plane", "host": "GaAs", "host_structure": "zinc-blende", "slip": "slip by 1/2[1 -1 0] on (1 1 1), in the shuffle set", "condition": "10×10²⁰ free electrons per cm³", "series": ["The slip by 1/2[1 -1 0] on (1 1 1), in the shuffle set in zinc-blende GaAs, by free carriers"], "definition": "It's the generalised stacking-fault energy: the excess over the perfect crystal, for each unit of area, as the crystal above a plane slips on that below. Its highest value is the unstable fault energy, and isn't a dislocation's Peierls barrier. On the straight path the atoms and the cell relax only along the normal. Its second half mirrors its first. On the free path they also relax sideways, at right angles to the vector. No atom relaxes along the vector, and the plane keeps its smallest cell, so a lower route may exist. The carriers have a uniform background of opposite charge in place of dopants, in the neutral crystal's lattice. The smearing weakens their binding, and a deep level can draw only on the carriers of this short cell.", "method": "r²SCAN, with plane waves and PAW, in a leaning periodic cell of 14 atoms with no vacuum, and one slip plane in its 23 Å. The learned potential PET-MAD mapped 165 shifts, up to 1.4 Å to either side of the straight path, in the unstrained neutral crystal. Its lowest route gave the free path's starts. The plane waves faded out smoothly about a cutoff of 390 eV, with Gaussian smearing of 0.1 eV, and energies are taken to zero width. It was relaxed on 9×9×1 k-points, and its energy is on 20×20×2. The DFT code's search for lower electronic states ran on each final structure, and included magnetic ones. HSE06, PBEsol and LDA repeated the highest points as single points on r²SCAN's structures, at 300, 300 and 300 eV. The structures were scaled by 0.999 for PBEsol and 0.989 for LDA, which brings the pure host to that functional's own volume. HSE06 took the coarser mesh, and its energies add r²SCAN's change from that to the finer one. There is no spin–orbit coupling, and no vibration or temperature. Neighbours are listed out to 2.99 Å, or to 1.22 times the nearest one's distance if that is more.", "known_errors": "The energy of slip hasn't been checked against measurements. Cells half as long again moved six curves' tops by 0.3% on average. A search on a wider grid, with about four times the points, found no lower unbroken path for any of 20 curves drawn at random. The effect of strain or of carriers hasn't been checked against measurements.", "doubts": ["Some of these results are doubtful; see the notes after them."], "geometry_r2SCAN": {"vector_in_the_printed_cells_ang": [2.004, -3.471, 0.0], "its_length_ang": 4.008, "gap_between_the_atomic_planes_ang": 2.454}, "straight_path": {"highest_energy_mJ_per_m2": {"r2SCAN": 1009, "HSE06": 986, "PBEsol": 868, "LDA": 902}, "its_share_of_the_vector": 0.5, "steepest_slope_r2SCAN_GPa": 7.96, "curve_r2SCAN": {"share_of_the_vector": [0.071, 0.143, 0.214, 0.286, 0.357, 0.429, 0.5], "energy_mJ_per_m2": [36.8, 139, 296, 498, 723, 924, 1009], "restoring_stress_GPa": [2.46, 4.63, 6.38, 7.68, 7.88, 5.54, 0.0], "expansion_along_the_normal_ang": [0.04, 0.07, 0.09], "shortest_distance_across_the_plane_ang": ["Ga–As 2.46", "Ga–As 2.49", "Ga–As 2.53", "Ga–As 2.61", "Ga–As 2.72", "Ga–As 2.88", "Ga–As 3.06"]}, "at_the_highest_point_r2SCAN": {"on_the_coarser_mesh_mJ_per_m2": 1004, "nearest_inequivalent_atoms": [{"element": "Ga", "height_ang": -4.51, "neighbours_ang": "1 As at 2.444, 3 As at 2.462", "bader_charge_e": 0.72}, {"element": "As", "height_ang": -2.07, "neighbours_ang": "1 Ga at 2.444, 3 Ga at 2.487", "bader_charge_e": -0.72}, {"element": "Ga", "height_ang": -1.16, "neighbours_ang": "3 As at 2.487", "bader_charge_e": 0.69}, {"element": "As", "height_ang": 1.16, "neighbours_ang": "3 Ga at 2.486", "bader_charge_e": -0.79}, {"element": "Ga", "height_ang": 2.06, "neighbours_ang": "4 As at 2.487", "bader_charge_e": 0.71}, {"element": "As", "height_ang": 4.55, "neighbours_ang": "3 Ga at 2.450, 1 Ga at 2.490", "bader_charge_e": -0.78}], "cell_ang": [[4.008, 0.0, 0.0], [2.004, 3.471, 0.0], [-1.002, -0.578, 22.994]], "atoms_ang": ["As 0.000 0.000 1.178", "Ga 2.004 1.157 2.006", "As 2.004 1.157 4.449", "Ga 4.008 2.314 5.289", "As 4.008 2.314 7.733", "Ga 0.000 0.000 8.646", "As 3.006 1.735 10.959", "Ga 5.010 2.892 11.867", "As 5.010 2.892 14.357", "Ga 1.002 0.578 15.162", "As 1.002 0.578 17.631", "Ga 3.006 1.735 18.444", "As 3.006 1.735 20.903", "Ga 5.010 2.892 21.724"]}}, "free_path": {"highest_energy_mJ_per_m2": {"r2SCAN": 892, "HSE06": 870, "PBEsol": 740, "LDA": 766}, "its_share_of_the_vector": 0.5, "curve_r2SCAN": {"share_of_the_vector": [0.071, 0.143, 0.214, 0.286, 0.357, 0.429, 0.5, 0.571, 0.643, 0.714, 0.786, 0.857, 0.929], "energy_mJ_per_m2": [36.7, 136, 282, 460, 655, 824, 892, 824, 655, 460, 282, 136, 36.7], "restoring_stress_GPa": [2.43, 4.38, 5.79, 6.73, 6.74, 4.57, 0.0, -4.57, -6.74, -6.73, -5.79, -4.38, -2.43], "expansion_along_the_normal_ang": [-0.04, -0.04, -0.04], "move_to_the_side_ang": [-0.06, -0.18, -0.28, -0.39, -0.51, -0.63, -0.68, -0.63, -0.51, -0.39, -0.28, -0.18, -0.06], "shortest_distance_across_the_plane_ang": ["Ga–As 2.46", "Ga–As 2.49", "Ga–As 2.53", "Ga–As 2.60", "Ga–As 2.70", "Ga–As 2.83", "Ga–As 3.01", "Ga–As 2.83", "Ga–As 2.70", "Ga–As 2.60", "Ga–As 2.53", "Ga–As 2.49", "Ga–As 2.46"]}, "at_the_highest_point_r2SCAN": {"on_the_coarser_mesh_mJ_per_m2": 894, "nearest_inequivalent_atoms": [{"element": "Ga", "height_ang": -4.43, "neighbours_ang": "1 As at 2.440, 2 As at 2.460, 1 As at 2.465", "bader_charge_e": 0.73}, {"element": "As", "height_ang": -2.0, "neighbours_ang": "1 Ga at 2.440, 1 Ga at 2.449, 2 Ga at 2.501", "bader_charge_e": -0.72}, {"element": "Ga", "height_ang": -1.1, "neighbours_ang": "1 As at 2.449, 2 As at 2.501", "bader_charge_e": 0.71}, {"element": "As", "height_ang": 1.1, "neighbours_ang": "1 Ga at 2.461, 2 Ga at 2.507", "bader_charge_e": -0.8}, {"element": "Ga", "height_ang": 2.02, "neighbours_ang": "1 As at 2.461, 1 As at 2.485, 2 As at 2.507", "bader_charge_e": 0.7}, {"element": "As", "height_ang": 4.51, "neighbours_ang": "3 Ga at 2.450, 1 Ga at 2.485", "bader_charge_e": -0.78}], "cell_ang": [[4.008, 0.0, 0.0], [2.004, 3.471, 0.0], [-1.594, -0.92, 22.863]], "atoms_ang": ["As 0.213 0.123 1.252", "Ga 2.217 1.280 2.081", "As 2.231 1.288 4.522", "Ga 4.238 2.447 5.362", "As 4.090 2.361 7.796", "Ga 0.050 0.029 8.698", "As 2.657 1.534 10.892", "Ga 4.633 2.675 11.816", "As 4.630 2.673 14.301", "Ga 0.621 0.359 15.107", "As 0.628 0.363 17.575", "Ga 2.632 1.520 18.389", "As 2.627 1.517 20.847", "Ga 4.631 2.674 21.669"]}}, "perfect_crystal_r2SCAN": {"space_group": "F-43m (216)", "unstrained_cell_to_which_the_indices_refer": {"a_ang": 5.668, "b_ang": 5.668, "c_ang": 5.668, "alpha": 90.0, "beta": 90.0, "gamma": 90.0}, "bulk_modulus_at_fixed_shape_and_sites_GPa": 72, "unstrained_gap_eV": 0.96, "atoms": [{"element": "As", "neighbours_ang": "4 Ga at 2.454", "bader_charge_e": -0.78}, {"element": "Ga", "neighbours_ang": "4 As at 2.454", "bader_charge_e": 0.74}]}, "notes_on_the_results": {"doubts": ["In HSE06 the DFT code warned of gap_may_close. That is a numerical caution on a cell with little or no gap, and not a finding."]}, "run_times": ["r²SCAN relaxation of the perfect crystal, in the DFT code (2 atoms): 9 s on 8 vCPUs (AMD EPYC).", "a search of paths of slip on the learned potential PET-MAD (8 atoms): 28 s on 16 vCPUs (AMD EPYC).", "r²SCAN single points of the perfect crystal, in the DFT code (14 atoms): 71 s on 8 vCPUs (AMD EPYC).", "r²SCAN relaxations and single points along a slip, in the DFT code, 3 runs (14 atoms): 86 to 1,582 s each on 16 vCPUs (AMD EPYC).", "HSE06 single points on r²SCAN's structures, in the DFT code (14 atoms): 235 s on 16 vCPUs (AMD EPYC).", "PBEsol search for the perfect crystal's volume, in the DFT code (2 atoms): 3 s on 8 vCPUs (AMD EPYC).", "PBEsol single points on r²SCAN's structures, in the DFT code (14 atoms): 128 s on 16 vCPUs (AMD EPYC).", "LDA search for the perfect crystal's volume, in the DFT code (2 atoms): 4 s on 8 vCPUs (AMD EPYC).", "LDA single points on r²SCAN's structures, in the DFT code (14 atoms): 77 s on 16 vCPUs (AMD EPYC)."]}